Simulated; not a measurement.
{"material": "amorphous As₅₄Te₄₆", "family": "chalcogenide glasses", "design": {"Ge": 0, "As": 54, "Sb": 0, "Si": 0, "Ga": 0, "chalcogens": {"Te": 100}}, "nominal_atomic_percent": {"As": 54, "Te": 46.0}, "method": "One small cell of this glass, which a learned potential quenched from the melt. r²SCAN-D3 in the DFT code relaxed the atoms without spin, in a cell whose volume the potential had set, and HSE06 was run on the result. A gap lies between a cell's highest filled and lowest empty levels at Γ. The gap without tail states leaves about four orbitals per hundred atoms out of each band. The formation energy is from the elements' crystals, with no correction. The quench is many orders of magnitude faster than any real melt's, and the glass has no hydrogen or pores, so a deposited film may be denser or lighter. This composition may crystallise or unmix when it is really melted. In tests r²SCAN-D3 lowered the potential's resting cells by 20 to 75 meV/atom, so the potential's structures are approximate.", "check_against_measurements": "None of these values has been checked against measurements.", "atoms_in_the_cell": {"As": 42, "Te": 36}, "shows_crystalline_order": false, "formation_energy_ev_per_atom": 0.11, "r2scan_gap_ev": 0.314, "r2scan_gap_without_tail_states_ev": 1.004, "hse06_gap_ev": 0.518, "hse06_gap_without_tail_states_ev": 1.321, "relaxation": {"converged": true, "steps": 13, "energy_change_ev": -1.835, "largest_force_left_ev_per_angstrom": 0.036}, "structure_from_the_learned_potential": {"cubic_cell_side_angstrom": 13.448, "positions_angstrom": {"As": [[8.443, 6.281, 0.82], [13.337, 8.726, 2.752], [10.218, 12.913, 6.256], [11.683, 12.474, 12.847], [6.864, 9.13, 5.964], [0.933, 3.27, 3.351], [4.86, 6.843, 2.37], [6.439, 7.65, 7.887], [0.62, 13.081, 1.96], [2.852, 3.199, 6.632], [10.152, 12.706, 2.854], [5.591, 11.803, 4.562], [9.591, 11.278, 9.709], [0.128, 0.077, 11.595], [7.075, 4.174, 3.399], [13.304, 10.625, 13.409], [1.213, 11.257, 11.415], [11.807, 0.495, 1.435], [7.634, 8.558, 0.354], [6.156, 1.877, 11.412], [6.378, 9.513, 9.554], [0.957, 4.444, 5.599], [0.288, 2.75, 9.74], [12.878, 4.677, 8.434], [9.207, 3.726, 8.781], [4.291, 12.583, 2.575], [8.448, 1.319, 8.546], [3.474, 10.192, 7.099], [11.092, 3.437, 7.143], [6.266, 5.135, 1.237], [0.781, 6.459, 2.183], [0.181, 8.322, 5.222], [6.364, 8.824, 2.46], [7.684, 7.58, 4.178], [4.622, 9.542, 4.994], [0.314, 6.891, 11.719], [6.197, 1.59, 0.468], [8.721, 8.99, 10.314], [8.132, 0.494, 10.869], [11.746, 11.796, 4.538], [5.822, 5.984, 4.525], [10.9, 8.174, 2.832]], "Te": [[1.066, 0.836, 4.29], [7.282, 4.325, 7.075], [2.46, 3.827, 10.832], [5.224, 2.347, 3.898], [6.479, 12.511, 1.053], [11.468, 0.76, 8.236], [2.309, 6.702, 5.297], [5.915, 2.044, 7.972], [11.057, 4.061, 3.104], [9.725, 9.95, 1.227], [10.516, 9.554, 5.046], [8.746, 2.279, 0.849], [10.763, 5.647, 5.359], [8.031, 11.744, 7.621], [5.668, 5.606, 11.104], [3.182, 10.379, 1.637], [1.458, 8.141, 9.641], [9.117, 7.561, 8.128], [1.256, 10.675, 5.778], [11.885, 8.672, 12.366], [12.359, 8.19, 8.476], [12.222, 5.328, 0.871], [4.593, 0.04, 10.32], [8.389, 5.681, 11.684], [1.457, 1.324, 0.054], [2.314, 7.222, 0.168], [3.355, 3.577, 2.271], [11.607, 5.252, 10.651], [3.65, 11.585, 12.394], [10.015, 1.996, 11.841], [3.281, 5.039, 8.471], [9.308, 1.181, 4.518], [11.981, 10.97, 8.611], [1.471, 1.321, 7.87], [4.224, 12.682, 6.606], [4.885, 8.256, 11.412]]}}, "structure_relaxed_by_dft": {"cubic_cell_side_angstrom": 13.448, "positions_angstrom": {"As": [[8.349, 6.101, 0.731], [13.249, 8.716, 2.84], [10.348, 13.029, 6.321], [11.561, 12.447, 12.929], [6.973, 9.097, 5.952], [0.956, 3.422, 3.414], [4.825, 6.635, 2.195], [6.483, 7.549, 7.838], [0.528, 13.104, 2.085], [3.16, 3.531, 6.474], [10.091, 12.755, 2.932], [5.685, 11.591, 4.252], [9.481, 11.42, 9.683], [0.012, 0.15, 11.795], [7.134, 4.157, 3.266], [13.233, 10.604, 0.023], [0.922, 11.274, 11.384], [11.73, 0.482, 1.468], [7.62, 8.466, 0.452], [6.198, 2.1, 11.519], [6.298, 9.489, 9.451], [1.063, 4.516, 5.661], [0.485, 2.725, 9.553], [12.844, 4.78, 8.623], [9.08, 3.903, 8.525], [4.371, 12.385, 2.297], [8.214, 1.282, 8.566], [3.511, 10.349, 7.016], [11.16, 3.632, 7.184], [6.204, 4.91, 1.042], [0.623, 6.419, 2.27], [0.136, 8.364, 5.338], [6.278, 8.644, 2.493], [7.576, 7.386, 4.241], [4.68, 9.438, 5.019], [0.343, 6.984, 11.712], [6.278, 1.459, 0.486], [8.653, 9.137, 10.292], [8.03, 0.595, 10.956], [11.775, 11.915, 4.525], [5.668, 5.819, 4.413], [10.87, 8.075, 3.138]], "Te": [[0.77, 0.984, 4.362], [7.368, 4.177, 6.641], [2.549, 4.029, 10.616], [5.545, 2.169, 3.899], [6.535, 12.305, 0.797], [11.635, 0.842, 8.307], [2.346, 6.782, 5.135], [5.731, 2.196, 8.314], [11.205, 3.979, 3.407], [9.749, 9.766, 1.344], [10.621, 9.654, 5.283], [8.721, 2.3, 0.84], [10.881, 5.881, 5.469], [7.842, 12.01, 7.768], [5.82, 5.498, 10.765], [3.206, 10.164, 1.419], [1.44, 8.262, 9.669], [9.109, 7.422, 8.321], [1.394, 10.692, 5.486], [11.806, 8.521, 12.552], [12.334, 8.257, 8.531], [11.779, 5.618, 1.223], [4.791, 0.274, 10.312], [8.439, 5.724, 11.592], [1.506, 1.227, 0.221], [2.232, 6.762, 0.205], [3.467, 3.324, 2.452], [12.001, 4.883, 11.152], [3.382, 11.188, 12.316], [10.1, 2.012, 11.814], [2.936, 5.491, 8.302], [9.354, 1.325, 4.584], [11.913, 11.171, 8.628], [1.826, 1.593, 7.606], [4.473, 12.704, 6.353], [4.875, 8.079, 11.235]]}}, "run_times": ["a learned potential's quench at 0.5 K/ps in LAMMPS, 4 melts to a run, 4 runs (400 atoms): 6,303 to 6,362 s each on 4 vCPUs (AMD EPYC).", "a learned potential's quench of 6 small cells in LAMMPS (81 atoms): 248 s on 4 vCPUs (AMD EPYC).", "r²SCAN-D3 relaxation, 6 runs (78 to 81 atoms): 66 to 939 s each on 16 vCPUs (AMD EPYC, Intel Xeon).", "r²SCAN-D3 single point, 6 runs (78 to 81 atoms): 9 to 14 s each on 16 vCPUs (AMD EPYC).", "HSE06 single point, 6 runs (78 to 81 atoms): 25 to 105 s each on 16 vCPUs (AMD EPYC, Intel Xeon)."]}